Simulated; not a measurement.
{"material": "P-3m1 AgScSe₂(10-12) on Pnma Sr₂Ge(010)", "family": "junctions of semiconductors and insulators", "design": {"substrate": "Sr2Ge", "film": "AgScSe2", "fit": 1}, "method": "One abrupt interface between two stoichiometric slabs in vacuum, at 0 K, with the film strained to the substrate. Indices are on the axes of each space group's standard setting. Each crystal was relaxed beforehand in r²SCAN+rVV10 in VASP. The learned potential PET-MAD ranked its faces and endings, and with D3 chose the arrangement, and but for magnetic metals and some other magnets set the film's thinning and inner displacements and each slab's far face, which DFT holds as they are. r²SCAN+rVV10 in our DFT code (PAW, 480 eV, dipole correction) relaxed up to 6 Å on each side of the interface, and the same atoms of each slab alone, for up to three pairs of endings. The values are those of the pair with the highest work of separation less the cost of its two cuts, which is the potential's less what the bare slabs gain in DFT. Band edges are those of the unstrained bulk crystals in HSE06, plus any spin–orbit shift from r²SCAN in VASP, lined up by the atoms' potentials in each slab's middle, and followed to the interface along any field there.", "check_against_measurements": {"summary": "The valence offsets were compared with published measurements on 103 pairs, whatever face was measured, and the conduction offsets on 40, many of them derived from measured gaps. They were 0.91 and 0.93 eV off (root mean square). Half of the valence offsets were within 0.38 eV, but 19 missed by over 1 eV, and the worst by 3.9 eV. Sorted afterwards, those with a face that is said to be made neutral by a partly filled plane, or with a warning of a field, did no better than predicting no change, and those with a gap of over 6 eV were about 1.2 eV off. The work and the dipole are unchecked. About a fifth of the library was added after this comparison: most of its magnets, ordered alloys and semimetals, every crystal of over 24 atoms, and those with Pr, Nd or a noble gas.", "properties": {"valence offset": {"bar": "missed, with a mean error in a change of 0.92 eV, against a bar of 0.35 and 1.76 for predicting no change", "least_change_taken_as_resolved": "0.95 eV"}, "conduction offset": {"bar": "missed, with a mean error in a change of 0.70 eV, against a bar of 0.35 and 1.42 for predicting no change", "least_change_taken_as_resolved": "0.95 eV"}}}, "warnings": ["Nothing tests how far the two crystals would react in time, or whether this interface could be grown. Other faces, endings or oxygen contents can give very different values."], "caution": "Some of these results are doubtful; see the notes after them.", "substrate": {"formula": "Sr2Ge", "space_group": "Pnma", "lattice_lengths_A": [8.11, 5.14, 9.569], "face": "(010)", "cells_in_the_ending": 1, "outer_planes_before_relaxing": "Sr₄Ge₂, Sr₄Ge₂ at 2.6 Å", "on_the_relaxed_bare_face": "each element's outermost atom lies at a depth of 0.0 Å for Sr and 0.7 Å for Ge", "hse06_gap_eV": 0.78, "r2scan_rvv10_gap_without_spin_orbit_coupling_eV": 0.64, "spin_orbit_coupling_included": true, "bare_ionisation_energy_eV": 3.09, "bare_electron_affinity_eV": 2.31}, "film": {"formula": "AgScSe2", "space_group": "P-3m1", "lattice_lengths_A": [3.885, 3.885, 6.591], "face": "(10-12)", "cells_in_the_ending": 1, "outer_planes_before_relaxing": "Se, AgSc at 0.3 Å, Se at 0.6 Å, Se at 2.4 Å", "on_the_relaxed_bare_face": "each element's outermost atom lies at a depth of 0.0 Å for Se, 0.5 Å for Sc and 1.1 Å for Ag", "note": "The lattice lengths are the unstrained crystal's, and the bare levels the strained film's.", "hse06_gap_eV": 1.35, "r2scan_rvv10_gap_without_spin_orbit_coupling_eV": 0.91, "spin_orbit_coupling_included": true, "bare_ionisation_energy_eV": 5.51, "bare_electron_affinity_eV": 4.16}, "fit": "2 cells of AgScSe₂(10-12) on 1 of Sr₂Ge(010), with [1-210] along [100], in 77.6 Å² and 134 atoms; the film is strained by +4.4% and +1.6% in the plane and −3.0% along its normal", "values": {"valence_offset_eV": -0.78, "conduction_offset_eV": -0.21, "work_of_separation_J_per_m2": 1.39, "shortest_distance_across_A": 2.49, "interface_dipole_eV": 1.64, "alignment": "staggered (type II), with the lower conduction edge in AgScSe₂ and the higher valence edge in Sr₂Ge"}, "standard_errors": {}, "definitions": {"valence_offset_eV": "The film's valence edge less the substrate's.", "conduction_offset_eV": "The film's conduction edge less the substrate's.", "work_of_separation_J_per_m2": "The energy to part the interface into two relaxed slabs, with the film still strained.", "shortest_distance_across_A": "The shortest distance between an atom of the substrate and one of the film.", "interface_dipole_eV": "How far joining raises the film's levels against the substrate's, from where a common vacuum level puts them."}, "search": ["the learned potential PET-MAD, with D3's dispersion, relaxed 32 placings, and has a work of separation of 1.50 J/m² for this one", "Sr₂Ge ends, before relaxing and in one cell of its face, in Sr₄Ge₂, Sr₄Ge₂ at 2.6 Å", "AgScSe₂ ends, before relaxing and in one cell of its face, in Se, AgSc at 0.3 Å, Se at 0.6 Å, Se at 2.4 Å"], "other_endings": [], "bonding": "shortest distance across 2.49 Å (Ag–Ge, the film's atom first); contacts within 1.17 times their covalent radii and 0.7 Å of both atoms' shortest: Ag–Ge 3.9 per nm² at 2.49–2.69 Å, Se–Sr 9.0 per nm² at 2.93–3.36 Å, Sc–Ge 1.3 per nm² at 2.99 Å, Ag–Sr 3.9 per nm² at 3.15–3.71 Å, Sc–Sr 1.3 per nm² at 3.61 Å", "structure": {"cell_A": [[8.11, 0.0, 0.0], [0.0, 9.569, 0.0], [0.0, 0.0, 60.48]], "symbols": "Sr Sr Sr Sr Ge Ge Sr Sr Sr Sr Ge Ge Sr Sr Sr Sr Ge Ge Sr Sr Sr Sr Ge Ge Sr Sr Sr Sr Ge Ge Sr Sr Sr Sr Ge Ge Sr Sr Sr Sr Ge Ge Sr Sr Sr Sr Ge Ge Sr Sr Sr Sr Ge Ge Se Ag Sc Se Se Ag Sc Se Se Ag Sc Se Se Ag Sc Se Se Ag Sc Se Se Ag Sc Se Se Ag Sc Se Se Ag Sc Se Se Ag Sc Se Se Ag Sc Se Se Ag Sc Se Se Ag Sc Se Se Ag Sc Se Se Ag Sc Se Se Ag Sc Se Se Ag Sc Se Se Ag Sc Se Se Ag Sc Se Se Ag Sc Se Se Ag Sc Se", "substrate_atoms": 54, "positions_from_the_learned_potential_A": [[3.8, 6.45, 8.61], [7.86, 7.89, 8.62], [3.07, 1.14, 7.9], [7.13, 3.64, 7.9], [2.04, 3.93, 8.53], [6.09, 0.85, 8.52], [4.26, 3.11, 10.85], [0.2, 1.67, 10.85], [5.21, 8.85, 10.97], [1.16, 5.5, 10.97], [6.12, 5.75, 10.77], [2.06, 8.6, 10.78], [3.9, 6.46, 13.48], [7.96, 7.89, 13.48], [2.82, 0.75, 13.48], [6.88, 4.03, 13.48], [2.0, 3.81, 13.48], [6.05, 0.97, 13.48], [4.21, 3.11, 16.05], [0.15, 1.68, 16.05], [5.29, 8.82, 16.05], [1.23, 5.54, 16.05], [6.11, 5.76, 16.05], [2.06, 8.6, 16.05], [3.9, 6.46, 18.62], [7.96, 7.89, 18.62], [2.82, 0.75, 18.62], [6.88, 4.03, 18.62], [2.0, 3.81, 18.62], [6.05, 0.97, 18.62], [4.21, 3.11, 21.19], [0.15, 1.68, 21.19], [5.29, 8.82, 21.19], [1.23, 5.54, 21.19], [6.11, 5.76, 21.19], [2.06, 8.6, 21.19], [3.9, 6.46, 23.76], [7.96, 7.89, 23.76], [2.82, 0.75, 23.76], [6.88, 4.03, 23.76], [2.0, 3.81, 23.76], [6.05, 0.97, 23.76], [4.28, 3.08, 26.47], [0.37, 1.66, 26.46], [5.18, 8.93, 26.26], [1.24, 5.48, 26.24], [6.16, 5.84, 26.37], [2.04, 8.51, 26.27], [3.85, 6.64, 28.56], [7.87, 7.89, 28.52], [1.31, 1.3, 30.85], [7.13, 4.05, 29.12], [2.1, 3.9, 28.82], [6.29, 1.03, 28.66], [1.34, 6.09, 52.58], [1.34, 2.43, 51.47], [7.42, 7.8, 52.14], [1.34, 0.04, 52.25], [7.42, 3.68, 50.29], [7.41, 0.6, 50.04], [1.34, 5.51, 50.03], [7.42, 7.35, 49.57], [1.34, 1.2, 48.03], [1.34, 7.83, 47.69], [7.42, 3.05, 47.68], [1.34, 4.89, 47.33], [3.37, 8.33, 45.75], [7.42, 5.39, 45.41], [1.34, 0.6, 45.4], [7.42, 2.45, 45.05], [1.34, 5.89, 43.47], [1.34, 2.95, 43.12], [7.42, 7.73, 43.12], [1.34, 0.01, 42.77], [3.37, 3.44, 41.18], [7.42, 0.51, 40.84], [1.34, 5.29, 40.83], [7.42, 7.13, 40.48], [1.34, 1.0, 38.9], [1.34, 7.64, 38.56], [7.42, 2.85, 38.55], [1.34, 4.69, 38.2], [3.37, 8.13, 36.62], [7.42, 5.19, 36.27], [1.34, 0.41, 36.27], [7.42, 2.25, 35.93], [1.34, 5.74, 34.28], [1.32, 2.93, 34.18], [7.45, 7.58, 33.97], [1.31, 9.38, 33.58], [3.45, 3.11, 32.24], [5.69, 0.3, 30.98], [1.52, 4.98, 31.65], [7.35, 6.64, 31.19], [5.39, 6.09, 52.58], [5.39, 2.43, 51.47], [3.36, 7.8, 52.14], [5.39, 0.04, 52.25], [3.36, 3.68, 50.29], [3.36, 0.6, 50.04], [5.39, 5.51, 50.03], [3.36, 7.35, 49.57], [5.39, 1.2, 48.03], [5.39, 7.83, 47.69], [3.36, 3.05, 47.68], [5.39, 4.89, 47.33], [7.42, 8.33, 45.75], [3.36, 5.39, 45.41], [5.39, 0.6, 45.4], [3.36, 2.45, 45.05], [5.39, 5.89, 43.47], [5.39, 2.95, 43.12], [3.36, 7.73, 43.12], [5.39, 0.01, 42.77], [7.42, 3.44, 41.18], [3.36, 0.51, 40.84], [5.39, 5.29, 40.83], [3.36, 7.13, 40.48], [5.39, 1.0, 38.9], [5.39, 7.64, 38.56], [3.36, 2.85, 38.55], [5.39, 4.69, 38.2], [7.42, 8.13, 36.62], [3.36, 5.19, 36.27], [5.39, 0.41, 36.27], [3.37, 2.24, 35.94], [5.41, 5.75, 34.49], [5.49, 2.52, 33.96], [3.32, 7.61, 34.01], [5.41, 9.32, 33.57], [7.46, 3.24, 32.08], [4.26, 2.51, 29.6], [5.34, 4.99, 32.11], [3.43, 6.88, 31.43]], "relaxed_positions_A": [[3.8, 6.45, 8.61], [7.86, 7.89, 8.62], [3.07, 1.14, 7.9], [7.13, 3.64, 7.9], [2.04, 3.93, 8.53], [6.09, 0.85, 8.52], [4.26, 3.11, 10.85], [0.2, 1.67, 10.85], [5.21, 8.85, 10.97], [1.16, 5.5, 10.97], [6.12, 5.75, 10.77], [2.06, 8.6, 10.78], [3.9, 6.46, 13.48], [7.96, 7.89, 13.48], [2.82, 0.75, 13.48], [6.88, 4.03, 13.48], [2.0, 3.81, 13.48], [6.05, 0.97, 13.48], [4.21, 3.11, 16.05], [0.15, 1.68, 16.05], [5.29, 8.82, 16.05], [1.23, 5.54, 16.05], [6.11, 5.76, 16.05], [2.06, 8.6, 16.05], [3.9, 6.46, 18.62], [7.96, 7.89, 18.62], [2.82, 0.75, 18.62], [6.88, 4.03, 18.62], [2.0, 3.81, 18.62], [6.05, 0.97, 18.62], [4.21, 3.11, 21.19], [0.15, 1.68, 21.19], [5.29, 8.82, 21.19], [1.23, 5.54, 21.19], [6.11, 5.76, 21.19], [2.06, 8.6, 21.19], [3.9, 6.46, 23.76], [7.96, 7.89, 23.76], [2.82, 0.75, 23.76], [6.88, 4.03, 23.76], [2.0, 3.81, 23.76], [6.05, 0.97, 23.76], [4.26, 3.09, 26.47], [0.37, 1.67, 26.46], [5.18, 8.93, 26.25], [1.2, 5.5, 26.23], [6.13, 5.82, 26.4], [2.04, 8.52, 26.3], [3.81, 6.66, 28.55], [7.85, 7.9, 28.56], [1.31, 1.32, 30.83], [7.1, 4.07, 29.11], [2.06, 3.95, 28.87], [6.28, 1.05, 28.66], [1.37, 6.06, 52.58], [1.36, 2.4, 51.47], [7.45, 7.77, 52.14], [1.36, 0.01, 52.25], [7.45, 3.65, 50.3], [7.44, 0.57, 50.04], [1.36, 5.48, 50.03], [7.45, 7.32, 49.57], [1.37, 1.17, 48.03], [1.36, 7.81, 47.69], [7.45, 3.02, 47.69], [1.36, 4.86, 47.34], [3.39, 8.3, 45.75], [7.45, 5.36, 45.41], [1.36, 0.57, 45.4], [7.45, 2.42, 45.05], [1.37, 5.86, 43.47], [1.36, 2.92, 43.12], [7.45, 7.7, 43.12], [1.36, -0.02, 42.77], [3.39, 3.41, 41.19], [7.45, 0.48, 40.84], [1.36, 5.26, 40.84], [7.45, 7.1, 40.49], [1.37, 0.97, 38.9], [1.36, 7.61, 38.56], [7.45, 2.82, 38.55], [1.36, 4.66, 38.2], [3.39, 8.1, 36.62], [7.45, 5.16, 36.28], [1.36, 0.38, 36.27], [7.45, 2.23, 35.93], [1.37, 5.72, 34.32], [1.37, 2.93, 34.17], [7.48, 7.55, 33.95], [1.34, 9.37, 33.59], [3.47, 3.1, 32.27], [5.75, 0.4, 31.01], [1.54, 4.97, 31.63], [7.37, 6.64, 31.26], [5.42, 6.06, 52.58], [5.42, 2.4, 51.47], [3.39, 7.77, 52.14], [5.42, 0.01, 52.25], [3.39, 3.65, 50.3], [3.38, 0.57, 50.04], [5.42, 5.48, 50.03], [3.39, 7.32, 49.57], [5.42, 1.17, 48.03], [5.42, 7.81, 47.69], [3.39, 3.02, 47.69], [5.42, 4.86, 47.34], [7.45, 8.3, 45.75], [3.39, 5.36, 45.41], [5.42, 0.57, 45.4], [3.39, 2.42, 45.05], [5.42, 5.86, 43.47], [5.42, 2.92, 43.12], [3.39, 7.7, 43.12], [5.42, -0.02, 42.77], [7.45, 3.41, 41.19], [3.39, 0.48, 40.84], [5.42, 5.26, 40.84], [3.39, 7.1, 40.49], [5.42, 0.97, 38.9], [5.42, 7.61, 38.56], [3.39, 2.82, 38.55], [5.42, 4.66, 38.2], [7.45, 8.1, 36.62], [3.39, 5.16, 36.28], [5.42, 0.38, 36.27], [3.39, 2.21, 35.96], [5.43, 5.74, 34.53], [5.51, 2.45, 33.92], [3.34, 7.58, 34.01], [5.43, 9.3, 33.58], [7.47, 3.23, 32.11], [4.24, 2.57, 29.57], [5.36, 4.97, 32.14], [3.48, 6.84, 31.46]], "largest_force_eV_per_A": 0.025}, "notes_on_the_results": {"warnings": ["The joined cell has rearranged, moving an atom of Sr in Sr₂Ge by 2.5 Å and an atom of Ag in AgScSe₂ by 3.2 Å, and another search could end elsewhere.", "The crystals have begun to react or mix, and the values include that. These atoms have lost at least half of their shortest bonds to their own crystal, and are bonded to the other: 2 Ag of AgScSe₂ (from Se to Ge).", "Alone, the slab of AgScSe₂ has rearranged, moving an atom of Ag by 2.7 Å. Its bare levels are that slab's, and the work is measured against it."]}, "run_times": ["structure search with the learned potential PET-MAD and D3 (134 atoms): 276 s on 16 vCPUs (AMD EPYC).", "r²SCAN+rVV10 potentials and edges of a bulk crystal in our DFT code, 2 runs (4 to 12 atoms): 3 to 7 s each on 16 vCPUs (AMD EPYC).", "HSE06 band edges of a bulk crystal in our DFT code, 2 runs (4 to 12 atoms): 14 to 15 s each on 16 vCPUs (AMD EPYC, Intel Xeon).", "r²SCAN+rVV10 relaxation of a slab in our DFT code, 2 runs (80 to 134 atoms): 126 to 554 s each on 16 vCPUs (Intel Xeon).", "r²SCAN+rVV10 single point of a slab in our DFT code, 2 runs (80 to 134 atoms): 77 to 349 s each on 16 vCPUs (Intel Xeon).", "r²SCAN+rVV10 relaxation of a slab in our DFT code (54 atoms): 172 s on 16 vCPUs (Intel Xeon).", "r²SCAN+rVV10 single point of a slab in our DFT code (54 atoms): 142 s on 16 vCPUs (Intel Xeon)."]}